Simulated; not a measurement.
{"material": "P2₁/m V₂O₅(001) on R-3m TlBiS₂(0001)", "family": "junctions of semiconductors and insulators", "design": {"substrate": "TlBiS2", "film": "V2O5", "fit": 1}, "method": "One abrupt interface between two stoichiometric slabs in vacuum, at 0 K, with the film strained to the substrate. Indices are on the axes of each space group's standard setting. Each crystal was relaxed beforehand in r²SCAN+rVV10 in VASP. The learned potential PET-MAD ranked its faces and endings, and with D3 chose the arrangement, and but for magnetic metals and some other magnets set the film's thinning and inner displacements and each slab's far face, which DFT holds as they are. r²SCAN+rVV10 in our DFT code (PAW, 480 eV, dipole correction) relaxed up to 6 Å on each side of the interface, and the same atoms of each slab alone, for up to three pairs of endings. The values are those of the pair with the highest work of separation less the cost of its two cuts, which is the potential's. Band edges are those of the unstrained bulk crystals in HSE06, plus any spin–orbit shift, lined up by the atoms' potentials in each slab's middle, and followed to the interface along any field there. The spin–orbit shifts of TlBiS₂ are HSE06's own, on that build. They're how far the whole zone's edges move, against the mean potential, when the coupling is turned on.", "check_against_measurements": {"summary": "The valence offsets were compared with published measurements on 103 pairs, whatever face was measured, and the conduction offsets on 40, many of them derived from measured gaps. They were 0.91 and 0.93 eV off (root mean square). Half of the valence offsets were within 0.38 eV, but 19 missed by over 1 eV, and the worst by 3.9 eV. Sorted afterwards, those with a face that is said to be made neutral by a partly filled plane, or with a warning of a field, did no better than predicting no change, and those with a gap of over 6 eV were about 1.2 eV off. The work and the dipole are unchecked. About a fifth of the library was added after this comparison: most of its magnets, ordered alloys and semimetals, every crystal of over 24 atoms, and those with Pr, Nd or a noble gas.", "properties": {"valence offset": {"bar": "missed, with a mean error in a change of 0.92 eV, against a bar of 0.35 and 1.76 for predicting no change", "least_change_taken_as_resolved": "0.95 eV"}, "conduction offset": {"bar": "missed, with a mean error in a change of 0.70 eV, against a bar of 0.35 and 1.42 for predicting no change", "least_change_taken_as_resolved": "0.95 eV"}}}, "known_limit": "Our DFT code often warns that a k-mesh, which is shifted off Γ, lacks the crystal's symmetry. For 107 bulk crystals with that warning, the HSE06 gaps were within 0.1 eV of VASP's. Its effect on the slabs is untested.", "warnings": ["Nothing tests how far the two crystals would react in time, or whether this interface could be grown. Other faces, endings or oxygen contents can give very different values."], "caution": "Some of these results are doubtful; see the notes after them.", "substrate": {"formula": "TlBiS2", "space_group": "R-3m", "lattice_lengths_A": [4.101, 4.101, 22.053], "face": "(0001)", "cells_in_the_ending": 2, "outer_planes_before_relaxing": "Tl, S₂ at 2.1 Å", "on_the_relaxed_bare_face": "each element's outermost atom lies at a depth of 0.0 Å for Tl, 1.8 Å for S and 3.3 Å for Bi", "hse06_gap_eV": 0.23, "r2scan_rvv10_gap_without_spin_orbit_coupling_eV": 0.58, "spin_orbit_coupling_included": true, "bare_ionisation_energy_eV": 4.24, "bare_electron_affinity_eV": 4.01}, "film": {"formula": "V2O5", "space_group": "P2_1/m", "lattice_lengths_A": [6.248, 3.549, 6.996], "face": "(001)", "cells_in_the_ending": 1, "outer_planes_before_relaxing": "O, VO at 1.5 Å, O₂ at 2.2 Å, V at 2.8 Å", "on_the_relaxed_bare_face": "each element's outermost atom lies at a depth of 0.0 Å for O and 1.5 Å for V", "note": "The lattice lengths are the unstrained crystal's, and the bare levels the strained film's.", "hse06_gap_eV": 2.83, "r2scan_rvv10_gap_without_spin_orbit_coupling_eV": 1.75, "spin_orbit_coupling_included": false, "bare_ionisation_energy_eV": 9.76, "bare_electron_affinity_eV": 6.93}, "fit": "4 cells of V₂O₅(001) on 6 of TlBiS₂(0001), with [1-10] along [1-100], in 87.4 Å² and 240 atoms; the film is strained by +0.1% and −1.6% in the plane and +1.4% along its normal", "values": {"valence_offset_eV": -2.74, "conduction_offset_eV": -0.15, "work_of_separation_J_per_m2": 0.49, "shortest_distance_across_A": 2.81, "interface_dipole_eV": 2.78, "alignment": "between types I and II, as the two conduction edges are nearly level"}, "standard_errors": {"valence_offset_eV": 0.2, "conduction_offset_eV": 0.2, "interface_dipole_eV": 0.2}, "definitions": {"valence_offset_eV": "The film's valence edge less the substrate's.", "conduction_offset_eV": "The film's conduction edge less the substrate's.", "work_of_separation_J_per_m2": "The energy to part the interface into two relaxed slabs, with the film still strained.", "shortest_distance_across_A": "The shortest distance between an atom of the substrate and one of the film.", "interface_dipole_eV": "How far joining raises the film's levels against the substrate's, from where a common vacuum level puts them.", "standard_errors": "Rough allowances for tied endings, a field in a slab, charge in r²SCAN's bands or a semimetal's gap on the k-mesh. They aren't statistical, and leave out the method's own error."}, "search": ["the learned potential PET-MAD, with D3's dispersion, relaxed 32 placings, and has a work of separation of 0.70 J/m² for this one", "TlBiS₂(0001) is made neutral by a partly filled outer plane, and ends, before relaxing and in 2 cells of its face, in Tl, S₂ at 2.1 Å", "V₂O₅ ends, before relaxing and in one cell of its face, in O, VO at 1.5 Å, O₂ at 2.2 Å, V at 2.8 Å"], "other_endings": [], "bonding": "shortest distance across 2.81 Å (O–Tl, the film's atom first); contacts within 1.17 times their covalent radii and 0.7 Å of both atoms' shortest: none", "structure": {"cell_A": [[-6.151, -3.551, 0.0], [6.151, -10.653, 0.0], [0.0, 0.0, 57.6]], "symbols": "Tl S S Bi Bi S S Tl Tl S S Bi Bi S S Tl Tl S S Bi Bi S S Tl Tl S S Bi Bi S S Tl Tl S S Bi Bi S S Tl Tl S S Bi Bi S S Tl Tl S S Bi Bi S S Tl Tl S S Bi Bi S S Tl Tl S S Bi Bi S S Tl O O V O O V O O V O O V O O O O V O O V O O V O O V O O O O V O O V O O V O O V O O O O V O O V O O V O O V O O O O V O O V O O V O O V O O O O V O O V O O V O O V O O O O V O O V O O V O O V O O O O V O O V O O V O O V O O O O V O O V O O V O O V O O O O V O O V O O V O O V O O O O V O O V O O V O O V O O O O V O O V O O V O O V O O", "substrate_atoms": 72, "positions_from_the_learned_potential_A": [[-0.05, -7.13, 6.81], [-2.0, -8.25, 8.7], [-0.07, -4.77, 8.65], [2.04, -5.92, 10.24], [-2.07, -5.92, 10.24], [0.07, -7.06, 11.83], [1.98, -3.59, 11.79], [-0.0, -4.73, 13.92], [-2.05, -8.29, 13.92], [-2.05, -5.92, 16.03], [2.05, -5.92, 16.03], [-4.1, -7.1, 17.6], [-0.0, -7.1, 17.6], [0.0, -4.73, 19.17], [-2.05, -8.29, 19.17], [2.05, -5.92, 21.27], [-2.05, -5.92, 21.27], [0.0, -7.12, 23.15], [-4.09, -7.09, 23.2], [-2.04, -8.31, 24.85], [0.03, -4.74, 24.85], [2.06, -5.89, 26.32], [-2.06, -5.89, 26.33], [-3.85, -7.33, 28.78], [-2.1, -3.58, 6.81], [-4.05, -4.7, 8.7], [4.03, -11.87, 8.65], [-0.01, -2.37, 10.24], [2.03, -13.03, 10.24], [-1.99, -3.51, 11.83], [6.08, -10.69, 11.79], [-2.05, -1.18, 13.92], [-4.1, -4.73, 13.92], [-4.1, -2.37, 16.03], [-0.0, -2.37, 16.03], [-6.15, -3.55, 17.6], [-2.05, -3.55, 17.6], [-2.05, -1.18, 19.17], [-4.1, -4.73, 19.17], [-0.0, -2.37, 21.27], [-4.1, -2.37, 21.27], [-2.08, -3.57, 23.17], [-6.14, -3.56, 23.14], [-4.09, -4.73, 24.82], [4.11, -11.81, 24.83], [-0.0, -2.42, 26.32], [2.06, -12.96, 26.31], [-2.16, -3.52, 28.38], [2.0, -10.69, 6.81], [0.05, -11.8, 8.7], [1.98, -8.32, 8.65], [4.09, -9.47, 10.24], [-0.02, -9.48, 10.24], [2.12, -10.61, 11.83], [4.03, -7.14, 11.79], [2.05, -8.29, 13.92], [-0.0, -11.84, 13.92], [-0.0, -9.47, 16.03], [4.1, -9.47, 16.03], [-2.05, -10.65, 17.6], [2.05, -10.65, 17.6], [2.05, -8.29, 19.17], [0.0, -11.84, 19.17], [4.1, -9.47, 21.27], [-0.0, -9.47, 21.27], [2.06, -10.64, 23.18], [-2.04, -10.62, 23.18], [-0.01, -11.81, 24.85], [2.04, -8.31, 24.86], [4.09, -9.47, 26.31], [0.03, -9.5, 26.3], [2.15, -10.45, 28.77], [-3.95, -6.98, 50.79], [-1.68, -3.5, 49.41], [-3.55, -7.0, 49.29], [-3.54, -5.26, 48.69], [0.77, -3.5, 48.5], [-0.76, -3.5, 47.97], [-1.05, -1.72, 47.5], [-2.85, -7.03, 47.04], [-3.15, -5.26, 46.59], [-4.68, -5.25, 46.05], [-0.36, -3.5, 45.84], [-0.38, -1.77, 45.25], [-2.21, -5.26, 45.15], [-3.93, -6.96, 43.73], [-0.03, -1.8, 43.72], [-1.74, -3.51, 42.31], [-3.58, -7.01, 42.19], [-3.59, -5.28, 41.58], [0.72, -3.58, 41.44], [-0.8, -3.47, 40.86], [-1.09, -1.71, 40.39], [-2.9, -7.05, 39.97], [-3.19, -5.29, 39.5], [-4.71, -5.18, 38.92], [-0.39, -3.48, 38.78], [-0.41, -1.75, 38.17], [-2.25, -5.26, 38.06], [-3.97, -6.96, 36.64], [-0.07, -1.8, 36.63], [-1.77, -3.49, 35.21], [-3.61, -7.01, 35.13], [-3.61, -5.25, 34.5], [0.71, -3.5, 34.32], [-0.82, -3.49, 33.79], [-1.12, -1.71, 33.31], [-2.93, -7.04, 32.86], [-3.26, -5.26, 32.49], [-4.77, -5.29, 31.91], [-0.47, -3.5, 31.71], [-0.49, -1.71, 31.14], [-2.32, -5.28, 30.96], [-0.01, -1.78, 29.62], [2.2, -6.98, 50.79], [-1.68, -7.05, 49.41], [2.6, -7.0, 49.29], [2.61, -5.26, 48.69], [0.77, -7.05, 48.5], [-0.76, -7.05, 47.97], [-1.05, -5.27, 47.5], [3.3, -7.03, 47.04], [3.0, -5.26, 46.59], [1.47, -5.25, 46.05], [-0.36, -7.05, 45.84], [-0.38, -5.32, 45.25], [-2.21, -8.81, 45.15], [2.22, -6.96, 43.73], [-0.03, -5.35, 43.72], [-1.74, -7.06, 42.31], [2.57, -7.01, 42.19], [2.56, -5.28, 41.58], [0.72, -7.13, 41.44], [-0.8, -7.02, 40.86], [-1.09, -5.26, 40.39], [3.25, -7.05, 39.97], [2.96, -5.29, 39.5], [1.44, -5.18, 38.92], [-0.39, -7.03, 38.78], [-0.41, -5.3, 38.17], [-2.25, -8.81, 38.06], [2.19, -6.96, 36.64], [-0.07, -5.35, 36.63], [-1.77, -7.05, 35.23], [2.54, -7.01, 35.13], [2.54, -5.26, 34.5], [0.71, -7.05, 34.32], [-0.83, -7.05, 33.8], [-1.13, -5.27, 33.31], [3.2, -7.04, 32.83], [2.89, -5.26, 32.48], [1.38, -5.25, 31.9], [-0.45, -7.04, 31.71], [-0.51, -5.28, 31.15], [-2.33, -8.78, 30.95], [-0.07, -5.23, 29.62], [2.2, -10.54, 50.79], [-1.68, -10.6, 49.41], [2.6, -10.55, 49.29], [2.61, -8.81, 48.69], [0.77, -10.6, 48.5], [-0.76, -10.6, 47.97], [-1.05, -8.82, 47.5], [3.3, -10.58, 47.04], [3.0, -8.81, 46.59], [1.47, -8.81, 46.05], [-0.36, -10.61, 45.84], [-0.38, -8.87, 45.25], [3.94, -8.81, 45.15], [2.22, -10.51, 43.73], [-0.03, -8.9, 43.72], [-1.74, -10.61, 42.31], [2.57, -10.56, 42.19], [2.56, -8.83, 41.58], [0.72, -10.68, 41.44], [-0.8, -10.57, 40.86], [-1.09, -8.81, 40.39], [3.25, -10.6, 39.97], [2.96, -8.84, 39.5], [1.44, -8.73, 38.92], [-0.39, -10.58, 38.78], [-0.41, -8.85, 38.17], [3.9, -8.81, 38.06], [2.19, -10.51, 36.64], [-0.07, -8.9, 36.63], [-1.77, -10.61, 35.21], [2.53, -10.55, 35.12], [2.54, -8.81, 34.49], [0.71, -10.6, 34.31], [-0.83, -10.6, 33.78], [-1.13, -8.82, 33.31], [3.22, -10.59, 32.84], [2.89, -8.82, 32.45], [1.38, -8.84, 31.88], [-0.47, -10.59, 31.67], [-0.53, -8.81, 31.11], [3.83, -8.84, 30.94], [-0.07, -8.79, 29.6], [-3.95, -3.43, 50.79], [4.47, -10.6, 49.41], [-3.55, -3.45, 49.29], [2.61, -12.36, 48.69], [-5.38, -3.5, 48.5], [5.39, -10.6, 47.97], [-1.05, -12.37, 47.5], [-2.85, -3.48, 47.04], [3.0, -12.36, 46.59], [1.47, -12.36, 46.05], [5.79, -10.61, 45.84], [-0.38, -12.42, 45.25], [-2.21, -1.71, 45.15], [-3.93, -3.41, 43.73], [-0.03, -12.45, 43.72], [4.41, -10.61, 42.31], [-3.58, -3.46, 42.19], [2.56, -12.38, 41.58], [-5.43, -3.58, 41.44], [5.35, -10.57, 40.86], [5.06, -8.81, 40.39], [-2.9, -3.5, 39.97], [2.96, -12.39, 39.5], [1.44, -12.29, 38.92], [5.76, -10.58, 38.78], [-0.41, -12.4, 38.17], [-2.25, -1.71, 38.06], [-3.97, -3.41, 36.64], [-0.07, -12.45, 36.63], [4.38, -10.59, 35.21], [-3.62, -3.45, 35.12], [2.54, -12.35, 34.49], [-5.44, -3.49, 34.31], [5.32, -10.59, 33.79], [5.02, -8.82, 33.29], [-2.95, -3.48, 32.84], [2.89, -12.36, 32.46], [1.39, -12.35, 31.87], [5.71, -10.59, 31.68], [-0.52, -12.37, 31.09], [-2.3, -1.7, 30.95], [-0.04, -12.36, 29.58]], "relaxed_positions_A": [[-0.05, -7.13, 6.81], [-2.0, -8.25, 8.7], [-0.07, -4.77, 8.65], [2.04, -5.92, 10.24], [-2.07, -5.92, 10.24], [0.07, -7.06, 11.83], [1.98, -3.59, 11.79], [0.0, -4.73, 13.92], [-2.05, -8.29, 13.92], [-2.05, -5.92, 16.03], [2.05, -5.92, 16.03], [-4.1, -7.1, 17.6], [0.0, -7.1, 17.6], [0.0, -4.73, 19.17], [-2.05, -8.29, 19.17], [2.05, -5.92, 21.27], [-2.05, -5.92, 21.27], [-0.01, -7.14, 23.22], [-4.09, -7.11, 23.29], [-2.07, -8.32, 24.9], [0.01, -4.76, 24.92], [2.04, -5.89, 26.41], [-2.09, -5.91, 26.41], [-3.92, -7.33, 28.64], [-2.1, -3.58, 6.81], [-4.05, -4.7, 8.7], [4.03, -11.87, 8.65], [-0.01, -2.37, 10.24], [2.03, -13.03, 10.24], [-1.99, -3.51, 11.83], [6.08, -10.69, 11.79], [-2.05, -1.18, 13.92], [-4.1, -4.73, 13.92], [-4.1, -2.37, 16.03], [0.0, -2.37, 16.03], [-6.15, -3.55, 17.6], [-2.05, -3.55, 17.6], [-2.05, -1.18, 19.17], [-4.1, -4.73, 19.17], [0.0, -2.37, 21.27], [-4.1, -2.37, 21.27], [-2.09, -3.58, 23.25], [-6.15, -3.58, 23.23], [-4.1, -4.74, 24.87], [4.1, -11.83, 24.89], [-0.01, -2.46, 26.39], [2.02, -12.97, 26.37], [-2.24, -3.52, 28.44], [2.0, -10.69, 6.81], [0.05, -11.8, 8.7], [1.98, -8.32, 8.65], [4.09, -9.47, 10.24], [-0.02, -9.48, 10.24], [2.12, -10.61, 11.83], [4.03, -7.14, 11.79], [2.05, -8.29, 13.92], [0.0, -11.84, 13.92], [0.0, -9.47, 16.03], [4.1, -9.47, 16.03], [-2.05, -10.65, 17.6], [2.05, -10.65, 17.6], [2.05, -8.29, 19.17], [0.0, -11.84, 19.17], [4.1, -9.47, 21.27], [0.0, -9.47, 21.27], [2.05, -10.65, 23.25], [-2.05, -10.62, 23.24], [-0.04, -11.83, 24.91], [2.03, -8.33, 24.91], [4.07, -9.5, 26.38], [0.04, -9.53, 26.38], [2.02, -10.48, 28.58], [-3.97, -6.99, 50.74], [-1.7, -3.51, 49.35], [-3.57, -7.01, 49.24], [-3.56, -5.27, 48.63], [0.76, -3.51, 48.44], [-0.78, -3.51, 47.91], [-1.07, -1.73, 47.44], [-2.87, -7.04, 46.99], [-3.17, -5.27, 46.53], [-4.7, -5.27, 46.0], [-0.38, -3.51, 45.79], [-0.4, -1.78, 45.19], [-2.23, -5.27, 45.09], [-3.95, -6.97, 43.67], [-0.05, -1.81, 43.67], [-1.76, -3.52, 42.25], [-3.6, -7.02, 42.14], [-3.61, -5.29, 41.53], [0.7, -3.59, 41.39], [-0.82, -3.48, 40.8], [-1.11, -1.72, 40.33], [-2.92, -7.06, 39.92], [-3.21, -5.3, 39.45], [-4.73, -5.19, 38.87], [-0.41, -3.49, 38.72], [-0.43, -1.76, 38.11], [-2.27, -5.27, 38.0], [-3.98, -6.97, 36.58], [-0.08, -1.81, 36.58], [-1.77, -3.48, 35.16], [-3.62, -7.01, 35.07], [-3.61, -5.25, 34.46], [0.71, -3.49, 34.27], [-0.83, -3.48, 33.73], [-1.13, -1.7, 33.25], [-2.92, -7.03, 32.83], [-3.23, -5.25, 32.41], [-4.76, -5.27, 31.84], [-0.46, -3.48, 31.66], [-0.45, -1.7, 31.08], [-2.3, -5.26, 30.91], [-0.01, -1.77, 29.55], [2.18, -6.99, 50.74], [-1.7, -7.06, 49.35], [2.58, -7.01, 49.24], [2.59, -5.27, 48.63], [0.76, -7.06, 48.44], [-0.78, -7.06, 47.91], [-1.07, -5.28, 47.44], [3.28, -7.04, 46.99], [2.98, -5.27, 46.53], [1.45, -5.27, 46.0], [-0.38, -7.06, 45.79], [-0.4, -5.33, 45.19], [-2.23, -8.82, 45.09], [2.2, -6.97, 43.67], [-0.05, -5.36, 43.67], [-1.76, -7.07, 42.25], [2.55, -7.02, 42.14], [2.54, -5.29, 41.53], [0.7, -7.14, 41.39], [-0.82, -7.03, 40.8], [-1.11, -5.27, 40.33], [3.23, -7.06, 39.92], [2.94, -5.3, 39.45], [1.42, -5.19, 38.87], [-0.41, -7.04, 38.72], [-0.43, -5.31, 38.11], [-2.27, -8.82, 38.0], [2.17, -6.97, 36.58], [-0.08, -5.36, 36.58], [-1.77, -7.04, 35.17], [2.52, -7.01, 35.07], [2.54, -5.25, 34.46], [0.7, -7.04, 34.27], [-0.84, -7.04, 33.74], [-1.13, -5.26, 33.25], [3.22, -7.03, 32.8], [2.92, -5.26, 32.39], [1.39, -5.24, 31.82], [-0.44, -7.03, 31.64], [-0.45, -5.26, 31.08], [-2.31, -8.78, 30.9], [-0.05, -5.19, 29.54], [2.18, -10.55, 50.74], [-1.7, -10.61, 49.35], [2.58, -10.56, 49.24], [2.59, -8.82, 48.63], [0.76, -10.61, 48.44], [-0.78, -10.61, 47.91], [-1.07, -8.83, 47.44], [3.28, -10.6, 46.99], [2.98, -8.82, 46.53], [1.45, -8.82, 46.0], [-0.38, -10.62, 45.79], [-0.4, -8.88, 45.19], [3.92, -8.82, 45.09], [2.2, -10.52, 43.67], [-0.05, -8.91, 43.67], [-1.76, -10.62, 42.25], [2.55, -10.58, 42.14], [2.54, -8.84, 41.53], [0.7, -10.69, 41.39], [-0.82, -10.58, 40.8], [-1.11, -8.82, 40.33], [3.23, -10.61, 39.92], [2.94, -8.85, 39.45], [1.42, -8.74, 38.87], [-0.41, -10.6, 38.72], [-0.43, -8.86, 38.11], [3.88, -8.82, 38.0], [2.17, -10.52, 36.58], [-0.08, -8.91, 36.58], [-1.77, -10.59, 35.16], [2.52, -10.55, 35.07], [2.54, -8.8, 34.46], [0.7, -10.59, 34.26], [-0.83, -10.59, 33.72], [-1.14, -8.81, 33.24], [3.23, -10.58, 32.82], [2.92, -8.81, 32.38], [1.39, -8.83, 31.82], [-0.47, -10.58, 31.62], [-0.47, -8.8, 31.05], [3.84, -8.82, 30.9], [-0.02, -8.8, 29.53], [-3.97, -3.44, 50.74], [4.45, -10.61, 49.35], [-3.57, -3.46, 49.24], [2.59, -12.37, 48.63], [-5.4, -3.51, 48.44], [5.37, -10.61, 47.91], [-1.07, -12.38, 47.44], [-2.87, -3.49, 46.99], [2.98, -12.37, 46.53], [1.45, -12.37, 46.0], [5.77, -10.62, 45.79], [-0.4, -12.43, 45.19], [-2.23, -1.72, 45.09], [-3.95, -3.42, 43.67], [-0.05, -12.46, 43.67], [4.39, -10.62, 42.25], [-3.6, -3.47, 42.14], [2.54, -12.39, 41.53], [-5.45, -3.59, 41.39], [5.33, -10.58, 40.8], [5.04, -8.82, 40.33], [-2.92, -3.51, 39.92], [2.94, -12.4, 39.45], [1.42, -12.3, 38.87], [5.74, -10.6, 38.72], [-0.43, -12.41, 38.11], [-2.27, -1.72, 38.0], [-3.98, -3.42, 36.58], [-0.08, -12.46, 36.58], [4.38, -10.59, 35.16], [-3.63, -3.45, 35.07], [2.54, -12.35, 34.45], [-5.45, -3.48, 34.26], [5.31, -10.58, 33.73], [5.01, -8.81, 33.24], [-2.92, -3.48, 32.81], [2.91, -12.35, 32.39], [1.39, -12.34, 31.81], [5.71, -10.58, 31.62], [-0.47, -12.36, 31.03], [-2.3, -1.7, 30.91], [-0.02, -12.33, 29.51]], "largest_force_eV_per_A": 0.07}, "notes_on_the_results": {"warnings": ["TlBiS₂'s bare levels, and so the dipole, are those of its partly filled plane, and may be far from a real surface's. So may the line-up, where the crystals hardly bond.", "Spin–orbit coupling may close or invert TlBiS₂'s gap, so its edges may be out by a few tenths of an eV.", "In r²SCAN's narrower gaps the two crystals' bands overlap, so charge that passes between them may make the offsets too small.", "The joined cell has rearranged, moving an atom of Tl in TlBiS₂ by 3.9 Å, and another search could end elsewhere.", "Alone, the slab of TlBiS₂ has rearranged, moving an atom of Tl by 4.1 Å, much as in the joined cell. Its bare levels are that slab's, and the work is measured against it.", "The comparison with measurements had no search of the whole zone, and took every spin–orbit shift from r²SCAN, so it doesn't test how the edges of TlBiS₂ are found here."]}, "run_times": ["structure search with the learned potential PET-MAD and D3 (240 atoms): 800 s on 16 vCPUs (AMD EPYC).", "r²SCAN+rVV10 potentials and edges of a bulk crystal in our DFT code, 2 runs (4 to 14 atoms): 6 to 7 s each on 16 vCPUs (AMD EPYC, Intel Xeon).", "HSE06 band edges of a bulk crystal in our DFT code, 2 runs (4 to 14 atoms): 9 to 11 s each on 16 vCPUs (AMD EPYC, Intel Xeon).", "r²SCAN+rVV10 relaxation of a slab in our DFT code, 3 runs (72 to 240 atoms): 54 to 1,396 s each on 16 vCPUs (AMD EPYC).", "r²SCAN+rVV10 single point of a slab in our DFT code, 3 runs (72 to 240 atoms): 56 to 797 s each on 16 vCPUs (AMD EPYC, Intel Xeon).", "HSE06 band edges of TlBiS₂, at listed points and over the zone, in our DFT code (4 atoms): 13 s on 16 vCPUs (AMD EPYC).", "HSE06 band edges of TlBiS₂ over the zone, without and with spin–orbit coupling, each started from r²SCAN, in our DFT code (4 atoms): 46 s on 16 vCPUs (Intel Xeon).", "HSE06 band edges of V₂O₅, at listed points and over the zone, in our DFT code (14 atoms): 12 s on 16 vCPUs (AMD EPYC)."]}